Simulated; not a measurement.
{"material": "amorphous Ge₂₅Sb₂₃S₅₂", "family": "chalcogenide glasses", "design": {"Ge": 25, "As": 0, "Sb": 23, "Si": 0, "Ga": 0, "chalcogens": {"S": 100}}, "nominal_atomic_percent": {"Ge": 25, "Sb": 23, "S": 52.0}, "method": "One small cell of this glass, which a learned potential quenched from the melt. r²SCAN-D3 in the DFT code relaxed the atoms without spin, in a cell whose volume the potential had set, and HSE06 was run on the result. A gap lies between a cell's highest filled and lowest empty levels at Γ. The gap without tail states leaves about four orbitals per hundred atoms out of each band. The formation energy is from the elements' crystals, with no correction. The quench is many orders of magnitude faster than any real melt's, and the glass has no hydrogen or pores, so a deposited film may be denser or lighter. This composition may crystallise or unmix when it is really melted. In tests r²SCAN-D3 lowered the potential's resting cells by 20 to 75 meV/atom, so the potential's structures are approximate.", "check_against_measurements": "None of these values has been checked against measurements.", "atoms_in_the_cell": {"Ge": 19, "S": 40, "Sb": 18}, "shows_crystalline_order": false, "formation_energy_ev_per_atom": -0.194, "r2scan_gap_ev": 0.941, "r2scan_gap_without_tail_states_ev": 1.84, "hse06_gap_ev": 1.293, "hse06_gap_without_tail_states_ev": 2.257, "relaxation": {"converged": true, "steps": 18, "energy_change_ev": -2.96, "largest_force_left_ev_per_angstrom": 0.052}, "structure_from_the_learned_potential": {"cubic_cell_side_angstrom": 12.825, "positions_angstrom": {"Ge": [[2.403, 8.067, 3.201], [2.901, 0.853, 2.397], [1.27, 4.171, 3.594], [2.929, 9.203, 12.756], [9.228, 9.118, 5.384], [7.859, 0.217, 3.926], [0.938, 0.019, 9.982], [7.411, 5.907, 9.086], [11.741, 8.272, 11.764], [1.594, 6.455, 6.203], [9.051, 3.905, 2.192], [4.437, 5.199, 7.686], [0.115, 12.15, 12.248], [8.118, 8.275, 11.273], [11.662, 5.053, 10.871], [0.503, 9.804, 0.138], [1.906, 9.782, 7.392], [9.393, 12.622, 5.956], [11.436, 1.807, 8.054]], "S": [[6.828, 3.851, 0.932], [8.875, 8.26, 3.325], [0.08, 6.377, 12.133], [5.788, 1.382, 4.006], [5.362, 3.863, 9.233], [10.715, 10.756, 5.644], [3.492, 2.919, 1.481], [0.34, 7.362, 2.706], [7.229, 9.964, 5.906], [0.901, 0.886, 0.93], [0.225, 4.793, 5.676], [10.95, 1.467, 5.859], [3.851, 11.254, 0.152], [2.407, 5.967, 8.258], [11.778, 12.37, 8.771], [1.425, 11.869, 6.757], [3.806, 7.804, 1.5], [7.547, 11.375, 2.461], [12.716, 3.078, 11.116], [6.559, 6.696, 11.193], [0.467, 8.409, 6.31], [1.732, 9.421, 9.611], [12.077, 3.692, 2.46], [4.092, 3.808, 5.964], [4.504, 0.531, 7.513], [5.108, 1.167, 11.032], [1.525, 1.77, 4.248], [5.911, 6.843, 7.489], [9.594, 4.786, 11.688], [9.729, 8.11, 12.809], [4.035, 9.705, 6.724], [1.969, 10.248, 3.45], [7.163, 10.278, 11.573], [8.533, 4.52, 4.369], [3.332, 6.809, 4.803], [10.665, 12.267, 12.345], [9.018, 1.474, 2.36], [11.578, 5.715, 8.762], [8.852, 8.149, 9.147], [9.781, 7.216, 6.417]], "Sb": [[12.222, 1.316, 2.973], [5.725, 10.194, 9.531], [7.299, 1.47, 0.379], [9.928, 11.286, 10.155], [8.06, 12.722, 8.373], [3.683, 12.018, 10.644], [3.699, 3.181, 10.948], [12.501, 9.737, 2.689], [6.578, 9.441, 3.585], [5.22, 3.818, 2.918], [3.635, 11.954, 5.673], [11.423, 8.173, 9.054], [1.292, 2.573, 9.144], [5.938, 2.218, 6.417], [3.806, 8.163, 10.408], [8.964, 2.519, 8.945], [9.71, 2.282, 11.701], [10.421, 6.101, 4.313]]}}, "structure_relaxed_by_dft": {"cubic_cell_side_angstrom": 12.825, "positions_angstrom": {"Ge": [[2.406, 8.125, 2.936], [2.402, 0.591, 2.302], [1.099, 4.031, 3.53], [2.955, 9.311, 12.529], [9.601, 9.185, 5.596], [7.482, 0.184, 4.429], [1.275, 12.811, 9.774], [7.393, 5.668, 9.182], [11.834, 8.1, 11.825], [1.672, 6.601, 5.957], [8.829, 3.743, 2.185], [4.515, 5.316, 7.516], [0.12, 12.2, 12.04], [8.196, 8.214, 11.354], [11.753, 4.814, 11.108], [0.513, 9.847, 12.729], [2.079, 9.81, 7.288], [9.308, 12.538, 6.138], [11.317, 2.432, 8.217]], "S": [[6.569, 3.625, 1.042], [9.399, 8.82, 3.364], [0.124, 6.224, 12.327], [5.02, 1.706, 3.634], [5.38, 3.951, 9.069], [10.941, 10.838, 6.147], [2.833, 2.529, 0.902], [0.302, 7.572, 2.65], [7.516, 9.726, 6.127], [0.201, 0.119, 1.437], [0.17, 5.038, 5.48], [10.405, 1.755, 6.033], [3.738, 11.446, 0.002], [2.521, 6.233, 7.997], [12.007, 0.198, 8.627], [1.569, 11.908, 6.697], [3.807, 7.848, 1.238], [6.664, 11.326, 2.993], [12.793, 2.828, 11.307], [6.571, 6.691, 11.258], [0.635, 8.567, 6.116], [1.806, 9.442, 9.457], [11.71, 3.488, 2.696], [4.006, 3.996, 5.808], [4.755, 0.696, 7.316], [5.537, 1.359, 11.141], [1.284, 1.735, 4.355], [6.138, 6.759, 7.401], [9.695, 4.571, 11.929], [9.81, 7.963, 0.054], [4.234, 9.797, 6.716], [2.278, 10.339, 3.219], [7.19, 10.165, 11.748], [8.27, 4.984, 4.097], [3.369, 6.871, 4.49], [10.619, 11.895, 11.906], [8.754, 1.323, 2.816], [11.679, 5.506, 8.984], [8.981, 8.165, 9.247], [10.165, 7.15, 6.265]], "Sb": [[11.693, 1.27, 3.713], [5.924, 10.073, 9.603], [7.151, 1.245, 0.596], [10.625, 11.219, 9.544], [8.219, 12.455, 8.617], [4.107, 12.2, 10.504], [4.036, 3.336, 11.224], [12.733, 10.126, 2.493], [6.868, 9.106, 3.83], [4.341, 3.749, 2.405], [3.774, 12.021, 5.624], [11.489, 7.993, 9.162], [1.709, 2.7, 9.551], [5.905, 2.363, 5.866], [3.867, 8.152, 10.298], [8.823, 2.286, 9.33], [9.751, 2.018, 12.026], [10.33, 6.272, 3.958]]}}, "run_times": ["a learned potential's quench at 0.5 K/ps in LAMMPS, 4 melts to a run, 4 runs (400 atoms): 5,511 to 5,927 s each on 4 vCPUs (Intel Xeon).", "a learned potential's quench of 6 small cells in LAMMPS (79 atoms): 207 s on 4 vCPUs (Intel Xeon).", "r²SCAN-D3 relaxation, 6 runs (77 to 79 atoms): 144 to 258 s each on 16 vCPUs (AMD EPYC, Intel Xeon).", "r²SCAN-D3 single point, 6 runs (77 to 79 atoms): 7 to 22 s each on 16 vCPUs (AMD EPYC, Intel Xeon).", "HSE06 single point, 6 runs (77 to 79 atoms): 18 to 58 s each on 16 vCPUs (AMD EPYC, Intel Xeon)."]}